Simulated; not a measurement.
{"title": "Diffusion of Ge through ZrB₂, as an interstitial", "series": ["Ge in conducting borides, oxides and phosphides, between the sites", "Guests in ZrB₂, between the sites"], "method": "Plane-wave PAW DFT in our DFT code, in a neutral periodic cell of the ideal crystal, of fixed size, at 0 K, with no zero-point energy or spin–orbit coupling. The learned potentials PET-MAD-S 1.6 and PET-OMat-S 1.0 proposed starting structures, and give none of the values. r²SCAN relaxed them with quicker settings: a 2×2×2 k-mesh, a smearing of 0.2 eV, coarser grids, larger cores for a host's late metals, and plane waves that fade out around 390 eV. r²SCAN's energies are single points at those structures, on a 5×5×5 mesh (interpolated from a coarser one) with that cutoff at 390 eV and a search for lower electronic and magnetic states, and are extrapolated from a smearing of 0.1 eV to none. PBEsol, RPBE and optB86b-vdW gave single points on the coarse mesh, with spin only where r²SCAN has moments and with those structures stretched to each one's own lattice, and take r²SCAN's correction for the mesh.", "search": "As the barrier was high, each potential led a search of its own. In the one that is kept, the potential found 27 forms and tried 165 paths between them. Over both, r²SCAN made 102 relaxations, screened the saddles that could matter by single points, and made 105 climbing-image elastic bands, from bent starts. No saddle's vibrations were calculated. The search lets the guest push out a host atom that stays near, but adds no other defect to the ideal crystal. This is diffusion through the perfect lattice, while in a real film grain boundaries are often much faster.", "definitions": "The migration barrier is the highest saddle of the lowest path found on which the guest can travel without end, over the defect's lowest form. The highest saddle over the guest's own element is the solution energy plus the barrier. The guest comes from diamond-cubic Ge. A relaxation volume is by how much the defect would swell the crystal at a fixed shape (which the bulk modulus also assumes), and directions are on the conventional cell's three axes.", "known_errors": "Interstitials' barriers in compounds haven't been checked against measurements. In tests, a final mesh 1.6 times as dense moved 9 barriers by 0.01 eV on average (0.4% of their size, and 0.03 eV at most), and 21 vacancies' formation energies by 0.03 eV on average (1.4% of their size, and 0.13 eV at most). Cells of twice the size moved 14 barriers by 0.09 eV on average (3.0% of their size, and 0.39 eV at most), and 12 vacancies' formation energies by 0.07 eV on average (2.3% of their size, and 0.29 eV at most). VASP in our DFT code's place moved 7 barriers by 0.01 eV on average (0.3% of their size, and 0.02 eV at most), and 4 vacancies' formation energies by 0.01 eV on average (0.3% of their size, and 0.02 eV at most). The search can miss a lower path or form. Of 53 routes that a test searched again, twice as hard and with other potentials, 4 ended with a saddle or a resting form over 0.1 eV lower, and 2 with one that much higher, by up to 23% of the barrier. ", "host": {"name": "ZrB₂", "structure": "AlB₂ type", "space_group": "P6/mmm (191)", "r²SCAN lattice constants, Å": [3.168, 3.168, 3.551], "r²SCAN bulk modulus, GPa": 243, "supercell": "192 sites, at least 12.67 Å from their images", "formation energy, eV per atom": {"r²SCAN": -1.07, "PBEsol": -1.08, "RPBE": -1.0, "optB86b-vdW": -1.05}, "r²SCAN mean Bader charges, e": {"Zr": 1.65, "B": -0.83}, "r²SCAN chemical potentials, in eV from the pure elements'": {"Zr-rich": {"Zr": 0.0, "B": -1.6}, "B-rich": {"Zr": -3.2, "B": 0.0}}}, "values": {"migration barrier, eV": {"r²SCAN": 4.86, "PBEsol": 4.72, "RPBE": 4.64, "optB86b-vdW": 4.72}, "solution energy, eV": {"r²SCAN": 8.57, "PBEsol": 8.5, "RPBE": 8.43, "optB86b-vdW": 8.41}, "highest saddle over the guest's own element, eV": {"r²SCAN": 13.43, "PBEsol": 13.22, "RPBE": 13.07, "optB86b-vdW": 13.13}, "directions": "That barrier is for travel within the (0 0 1) plane or any equivalent.", "migration barrier in all three dimensions (an upper bound), eV": {"r²SCAN": 5.13, "PBEsol": 4.87, "RPBE": 4.93, "optB86b-vdW": 4.93}, "agreement": "r²SCAN, PBEsol, RPBE and optB86b-vdW put the migration barrier from 4.64 to 4.86 eV, a spread of 5% of r²SCAN's value."}, "rates": {"about": "Each is log₁₀ of a rate in s⁻¹, as ν exp(−E/kT) with that functional's energy. ν is 6.6 THz, the frequency in a sine-shaped well of the limiting hop's r²SCAN height, length and mass. That leaves out the entropy and the number of equivalent hops, which can add two or more decades, and an error of 0.1 eV is 0.75 decades at 400 °C.", "one interstitial's passages over the highest saddle": {"100 °C": {"r²SCAN": -52.8, "PBEsol": -51.0, "RPBE": -49.9, "optB86b-vdW": -50.9}, "400 °C": {"r²SCAN": -23.5, "PBEsol": -22.5, "RPBE": -21.9, "optB86b-vdW": -22.5}, "800 °C": {"r²SCAN": -10.0, "PBEsol": -9.4, "RPBE": -9.0, "optB86b-vdW": -9.3}}}, "the lowest form, in r²SCAN": {"form": "The guest is on a site of B, 0.04 Å from its centre. An atom of B (3.2 Å from the guest) lies off the sites, 1.45 Å from an atom of B.", "guest's nearest atoms' distances, Å": {"B": [2.02, 2.03, 2.04], "Zr": [2.62, 2.62]}, "guest's Bader charge, e": -0.83, "guest's Bader volume, Å³": 14.6, "guest's moment, μB": 0.0, "relaxation volume, Å³": 24.4, "atoms around the guest (x y z from it, Å)": "B -0.02 2.02 0.00; B -1.77 -1.00 0.00; B 1.85 -0.84 0.00; Zr -0.03 -1.86 1.84; Zr -0.03 -1.86 -1.84; Zr 1.62 0.97 1.83; Zr 1.62 0.97 -1.83; Zr -1.64 0.96 1.83; Zr -1.64 0.96 -1.83; B 1.57 2.80 0.00; B -3.22 0.02 0.00; B 0.76 -3.14 0.00; B -1.62 2.80 0.00; B 2.07 -2.52 0.00; B 3.26 0.10 0.00; B -1.80 -2.78 0.00"}, "the highest saddle, in r²SCAN": {"on a hop in which": "an atom of B moves 3.16 Å, an atom of B moves 3.13 Å and the guest moves 1.87 Å", "guest's nearest atoms' distances, Å": {"B": [1.79, 1.79]}, "guest's Bader charge, e": -0.24, "guest's Bader volume, Å³": 12.7, "guest's moment, μB": 0.0, "relaxation volume, Å³": 26.4, "atoms around the guest (x y z from it, Å)": "B 0.01 -1.53 0.94; B 0.03 1.53 0.94; Zr -1.79 0.00 -1.52; Zr 1.81 0.00 -1.51; B -1.60 1.95 0.55; B -1.61 -1.95 0.54; B 1.64 -1.95 0.55; B 1.65 1.95 0.54; Zr -1.53 0.00 2.30; Zr 1.56 0.00 2.30; Zr 0.01 -2.76 -1.27; Zr 0.02 2.76 -1.27; B 0.01 0.92 -3.09; B 0.02 -0.92 -3.09; B -3.14 0.92 0.51; B -3.14 -0.92 0.51; B 3.17 -0.92 0.51; B 3.17 0.92 0.51"}, "path": {"about": "Energies here are r²SCAN's with the quicker settings, over form A, which is the lowest with the final ones. These hops can be repeated without end, and each round advances the guest by 1.58 Å along [1 1 0] on average.", "forms": {"A": {"energy, eV": 0.0, "form": "The guest is on a site of B, 0.04 Å from its centre. An atom of B (3.2 Å from the guest) lies off the sites, 1.45 Å from an atom of B."}, "B": {"energy, eV": 0.0, "form": "The guest is on a site of B, 0.04 Å from its centre. Empty or shared site: B (1.8 Å from the guest). An atom of B (2.1 Å from the guest) lies off the sites, 1.44 Å from an atom of B. An atom of B (2.1 Å from the guest) lies off the sites, 1.44 Å from an atom of B."}, "C": {"energy, eV": 0.54, "form": "The guest is on a site of B, 0.03 Å from its centre. Empty or shared site: B (1.8 Å from the guest). An atom of B (2.1 Å from the guest) lies off the sites, 1.52 Å from an atom of B. An atom of B (2.1 Å from the guest) lies off the sites, 1.52 Å from an atom of B."}, "D": {"energy, eV": 0.97, "form": "The guest is on a site of B, 0.12 Å from its centre. An atom of B (2.1 Å from the guest) lies off the sites, 1.65 Å from an atom of B."}, "E": {"energy, eV": 0.48, "form": "The guest is on a site of B, 0.02 Å from its centre. Empty or shared site: B (3.6 Å from the guest). An atom of B (3.2 Å from the guest) lies off the sites, 1.45 Å from an atom of B. An atom of B (4.0 Å from the guest) lies off the sites, 1.45 Å from an atom of B."}}, "hops": [{"from": "B", "to": "C", "in which": "an atom of B moves 1.05 Å and an atom of B moves 1.05 Å", "top, eV": 0.72}, {"from": "C", "to": "D", "in which": "an atom of B moves 1.96 Å", "top, eV": 1.32}, {"from": "D", "to": "E", "in which": "an atom of B moves 1.03 Å", "top, eV": 1.04}, {"from": "E", "to": "E", "in which": "an atom of B moves 3.16 Å, an atom of B moves 3.13 Å and the guest moves 1.87 Å", "top, eV": 4.76}, {"from": "E", "to": "D", "in which": "an atom of B moves 1.03 Å", "top, eV": 1.04}, {"from": "D", "to": "C", "in which": "an atom of B moves 1.96 Å", "top, eV": 1.32}, {"from": "C", "to": "B", "in which": "an atom of B moves 1.05 Å and an atom of B moves 1.05 Å", "top, eV": 0.72}]}, "run_times": ["r²SCAN relaxation of the perfect supercell, in our DFT code (192 atoms): 78 s on 16 vCPUs (AMD EPYC).", "r²SCAN single points at the full cutoff, on the fine mesh with a search for lower electronic states, and on the coarse mesh, in our DFT code (192 atoms): 706 s on 16 vCPUs (Intel Xeon).", "single points in PBEsol, RPBE, optB86b-vdW, in our DFT code (192 atoms): 275 s on 8 vCPUs (AMD EPYC).", "relaxations of a reference crystal or molecule in each functional, in our DFT code, 8 runs (2 to 36 atoms): 6 to 49 s each on 8 vCPUs (AMD EPYC).", "a search for forms and paths with the learned potential PET-OMat-S 1.0, which only proposes structures (193 atoms): 10,346 s on 8 vCPUs (AMD EPYC).", "a stretch of the search for the lowest path, which is many r²SCAN relaxations and elastic bands, in our DFT code, 2 runs (193 atoms): 2,629 to 2,654 s each on one H100.", "a search for forms and paths with the learned potential PET-MAD-S 1.6, which only proposes structures (193 atoms): 11,568 s on 8 vCPUs (AMD EPYC).", "r²SCAN single points at the full cutoff, on the fine mesh with a search for lower electronic states, and on the coarse mesh, in our DFT code, 4 runs (193 atoms): 30 to 34 s each on one H100.", "single points in PBEsol, RPBE, optB86b-vdW, in our DFT code (193 atoms): 23 s on one H100."]}